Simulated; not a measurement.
{"material": "6H SiC(0001)B on P2₁/c SrBiO₃(011)", "family": "junctions of semiconductors and insulators", "design": {"substrate": "SrBiO3", "film": "SiC 6H", "fit": 1}, "method": "One abrupt interface between two stoichiometric slabs in vacuum, at 0 K, with the film strained to the substrate. Indices are on the axes of each space group's standard setting. Each crystal was relaxed beforehand in r²SCAN+rVV10 in VASP. The learned potential PET-MAD ranked its faces and endings, and with D3 chose the arrangement, and but for magnetic metals and some other magnets set the film's thinning and inner displacements and each slab's far face, which DFT holds as they are. r²SCAN+rVV10 in our DFT code (PAW, 480 eV, dipole correction) relaxed up to 6 Å on each side of the interface, and the same atoms of each slab alone, for up to three pairs of endings. The values are those of the pair with the highest work of separation less the cost of its two cuts, which is the potential's less what the bare slabs gain in DFT. Band edges are those of the unstrained bulk crystals in HSE06, plus any spin–orbit shift from r²SCAN in VASP, lined up by the atoms' potentials in each slab's middle, and followed to the interface along any field there.", "check_against_measurements": {"summary": "The valence offsets were compared with published measurements on 103 pairs, whatever face was measured, and the conduction offsets on 40, many of them derived from measured gaps. They were 0.91 and 0.93 eV off (root mean square). Half of the valence offsets were within 0.38 eV, but 19 missed by over 1 eV, and the worst by 3.9 eV. Sorted afterwards, those with a face that is said to be made neutral by a partly filled plane, or with a warning of a field, did no better than predicting no change, and those with a gap of over 6 eV were about 1.2 eV off. The work and the dipole are unchecked. About a fifth of the library was added after this comparison: most of its magnets, ordered alloys and semimetals, every crystal of over 24 atoms, and those with Pr, Nd or a noble gas.", "properties": {"valence offset": {"bar": "missed, with a mean error in a change of 0.92 eV, against a bar of 0.35 and 1.76 for predicting no change", "least_change_taken_as_resolved": "0.95 eV"}, "conduction offset": {"bar": "missed, with a mean error in a change of 0.70 eV, against a bar of 0.35 and 1.42 for predicting no change", "least_change_taken_as_resolved": "0.95 eV"}}}, "warnings": ["Spin–orbit coupling may close or invert SrBiO₃'s gap, which these edges don't allow for, so they may be out by a few tenths of an eV.", "Nothing tests how far the two crystals would react in time, or whether this interface could be grown. Other faces, endings or oxygen contents can give very different values."], "caution": "Some of these results are doubtful; see the notes after them.", "substrate": {"formula": "SrBiO3", "space_group": "P2_1/c", "lattice_lengths_A": [5.937, 6.121, 10.35], "face": "(011)", "cells_in_the_ending": 1, "outer_planes_before_relaxing": "Bi, SrO at 0.9 Å, O₃ at 1.2 Å, SrO₂ at 1.6 Å (the cut goes through a plane of Bi₂, and leaves it partly filled, with Bi)", "on_the_relaxed_bare_face": "each element's outermost atom lies at a depth of 0.0 Å for Bi, 0.6 Å for O and 0.9 Å for Sr", "hse06_gap_eV": 1.09, "r2scan_rvv10_gap_without_spin_orbit_coupling_eV": 0.68, "spin_orbit_coupling_included": true, "bare_ionisation_energy_eV": 4.19, "bare_electron_affinity_eV": 3.1}, "film": {"formula": "SiC", "space_group": "P6_3mc (6H)", "lattice_lengths_A": [3.074, 3.074, 15.086], "face": "(0001)B", "cells_in_the_ending": 4, "outer_planes_before_relaxing": "Si, C₄ at 1.9 Å, Si₄ at 2.5 Å", "on_the_relaxed_bare_face": "each element's outermost atom lies at a depth of 0.0 Å for Si and 0.9 Å for C", "note": "The lattice lengths are the unstrained crystal's, and the bare levels the strained film's.", "hse06_gap_eV": 2.91, "r2scan_rvv10_gap_without_spin_orbit_coupling_eV": 2.36, "spin_orbit_coupling_included": false, "bare_ionisation_energy_eV": 5.48, "bare_electron_affinity_eV": 2.57}, "fit": "8 cells of SiC(0001)B on 1 of SrBiO₃(011), with [11-20] along [100], in 62.1 Å² and 244 atoms; the film is strained by −1.8% and −3.5% in the plane and +0.6% along its normal", "values": {"valence_offset_eV": 0.65, "conduction_offset_eV": 2.47, "work_of_separation_J_per_m2": 3.32, "shortest_distance_across_A": 1.51, "interface_dipole_eV": 1.94, "alignment": "staggered (type II), with the lower conduction edge in SrBiO₃ and the higher valence edge in SiC"}, "standard_errors": {"valence_offset_eV": 0.14, "conduction_offset_eV": 0.14, "interface_dipole_eV": 0.14}, "definitions": {"valence_offset_eV": "The film's valence edge less the substrate's.", "conduction_offset_eV": "The film's conduction edge less the substrate's.", "work_of_separation_J_per_m2": "The energy to part the interface into two relaxed slabs, with the film still strained.", "shortest_distance_across_A": "The shortest distance between an atom of the substrate and one of the film.", "interface_dipole_eV": "How far joining raises the film's levels against the substrate's, from where a common vacuum level puts them.", "standard_errors": "Rough allowances for tied endings, a field in a slab, charge in r²SCAN's bands or a semimetal's gap on the k-mesh. They aren't statistical, and leave out the method's own error."}, "search": ["the learned potential PET-MAD, with D3's dispersion, relaxed 48 placings of 3 pairs of endings, and has a work of separation of 3.65 J/m² for this one", "SrBiO₃ ends, before relaxing and in one cell of its face, in Bi, SrO at 0.9 Å, O₃ at 1.2 Å, SrO₂ at 1.6 Å (the cut goes through a plane of Bi₂, and leaves it partly filled, with Bi)", "SiC(0001)B is made neutral by a partly filled outer plane, and ends, before relaxing and in 4 cells of its face, in Si, C₄ at 1.9 Å, Si₄ at 2.5 Å"], "other_endings": ["in the same DFT with SiC ending in another arrangement of the same planes, which ranks 0.16 J/m² behind: valence offset +0.71 eV, conduction offset +2.53 eV, dipole +1.95 eV and work of separation 3.30 J/m², with a bare ionisation energy of 5.43 eV for SiC and C–O nearest across (its joined cell's furthest atom, of O, moved 2.10 Å; less sure, for a field in a slab, states deep in a bare slab's gap, a rearranged joined cell, a rearranged bare slab and the start of a reaction or of mixing)"], "bonding": "shortest distance across 1.51 Å (C–O, the film's atom first); contacts within 1.17 times their covalent radii and 0.7 Å of both atoms' shortest: C–O 1.6 per nm² at 1.51 Å, Si–O 8.1 per nm² at 1.61–1.70 Å, C–Bi 4.8 per nm² at 2.40–2.61 Å, C–Sr 3.2 per nm² at 2.89–3.12 Å, Si–Bi 3.2 per nm² at 2.95–2.96 Å, Si–Sr 1.6 per nm² at 3.26 Å", "structure": {"cell_A": [[5.937, 0.0, 0.0], [-0.0, 10.457, 0.0], [0.0, 0.0, 60.48]], "symbols": "Bi O Sr O O O Sr O O Bi Bi O O Sr O O O Sr O Bi Bi O Sr O O O Sr O O Bi Bi O O Sr O O O Sr O Bi Bi O Sr O O O Sr O O Bi Bi O O Sr O O O Sr O Bi Bi O Sr O O O Sr O O Bi Bi O O Sr O O O Sr O Bi Bi O Sr O O O Sr O O Bi Bi O O Sr O O O Sr O Bi Si Si Si C C C C Si Si Si Si C C C C Si Si Si Si C C C C Si Si Si Si C C C C Si Si Si Si C C C C Si Si Si Si C C C C Si Si Si Si C C C C Si Si Si Si C C C C Si Si Si Si C C C C Si Si Si Si C C C C Si Si Si Si C C C C Si Si Si Si C C C C Si Si Si Si C C C C Si Si Si Si C C C C Si Si Si Si C C C C Si Si Si Si C C C C Si Si Si Si C C C C Si Si Si Si C C C C Si", "substrate_atoms": 100, "positions_from_the_learned_potential_A": [[2.87, 5.61, 6.56], [4.18, 4.19, 7.27], [3.03, 1.82, 7.6], [3.54, 7.27, 7.57], [1.29, 9.56, 7.8], [4.26, 10.22, 7.8], [5.91, 7.58, 8.05], [0.68, 2.35, 7.79], [1.33, 5.38, 7.95], [2.96, 9.07, 8.83], [5.84, 3.9, 8.82], [4.31, 2.64, 9.57], [5.21, 5.64, 9.76], [5.9, 0.49, 9.55], [1.85, 7.75, 10.07], [4.66, 8.67, 10.08], [2.43, 0.22, 10.18], [2.8, 5.45, 10.33], [1.18, 3.47, 10.46], [3.0, 2.06, 11.32], [5.91, 7.31, 11.38], [4.83, 0.92, 12.09], [3.05, 9.22, 12.31], [3.58, 4.03, 12.41], [1.25, 5.85, 12.59], [4.08, 6.94, 12.66], [0.08, 3.62, 12.81], [0.62, 8.96, 12.82], [1.72, 1.33, 13.1], [2.97, 5.52, 13.8], [0.0, 0.29, 13.8], [4.22, 9.71, 14.49], [5.32, 2.08, 14.77], [5.86, 7.41, 14.78], [1.86, 4.09, 14.93], [4.69, 5.19, 15.0], [2.35, 7.01, 15.18], [2.89, 1.82, 15.28], [1.11, 10.12, 15.51], [2.97, 8.96, 16.28], [0.0, 3.73, 16.28], [4.83, 7.8, 17.05], [3.05, 5.63, 17.27], [3.58, 0.45, 17.37], [1.25, 2.27, 17.55], [4.08, 3.36, 17.62], [0.08, 0.04, 17.77], [0.62, 5.38, 17.78], [1.72, 8.2, 18.07], [2.97, 1.94, 18.76], [-0.0, 7.16, 18.76], [4.22, 6.13, 19.45], [5.32, 8.95, 19.73], [5.86, 3.83, 19.74], [1.86, 0.51, 19.9], [4.69, 1.61, 19.96], [2.35, 3.42, 20.15], [2.89, 8.7, 20.25], [1.11, 6.53, 20.47], [2.97, 5.37, 21.24], [0.0, 0.15, 21.24], [4.83, 4.21, 22.01], [3.05, 2.05, 22.23], [3.58, 7.32, 22.33], [1.25, 9.14, 22.52], [4.08, 10.24, 22.58], [0.08, 6.92, 22.74], [0.62, 1.8, 22.75], [1.72, 4.62, 23.03], [2.97, 8.81, 23.72], [-0.0, 3.58, 23.72], [4.22, 2.54, 24.41], [5.32, 5.37, 24.7], [5.86, 0.25, 24.71], [1.86, 7.39, 24.86], [4.69, 8.48, 24.93], [2.35, 10.3, 25.11], [2.89, 5.11, 25.21], [1.11, 2.95, 25.43], [3.02, 1.84, 26.23], [0.02, 7.06, 26.29], [5.07, 0.79, 27.03], [3.04, 9.03, 27.14], [3.65, 3.76, 27.14], [1.09, 5.49, 27.49], [4.07, 6.87, 27.73], [5.94, 3.28, 27.59], [0.73, 8.57, 27.82], [2.16, 0.94, 28.31], [2.91, 5.28, 28.61], [0.21, 0.17, 28.78], [4.56, 9.49, 30.63], [5.48, 2.13, 29.84], [5.74, 7.22, 29.82], [2.37, 3.72, 30.9], [4.24, 5.58, 30.81], [1.71, 6.17, 30.63], [3.25, 1.4, 30.74], [0.67, 8.45, 31.96], [5.92, 3.72, 31.48], [1.11, 9.86, 53.91], [4.17, 9.86, 53.91], [5.61, 1.95, 53.92], [5.61, 3.73, 53.64], [4.1, 1.13, 53.61], [2.64, 3.7, 53.62], [1.18, 1.13, 53.62], [5.61, 3.73, 51.64], [4.1, 1.13, 51.74], [2.64, 3.7, 51.75], [1.18, 1.13, 51.74], [1.15, 9.84, 51.08], [2.64, 2.0, 51.06], [4.13, 9.84, 51.08], [5.61, 1.99, 51.08], [1.15, 9.85, 49.19], [2.64, 2.0, 49.19], [4.12, 9.85, 49.19], [5.61, 2.0, 49.19], [4.12, 2.88, 48.54], [2.64, 0.27, 48.54], [1.15, 2.88, 48.54], [5.61, 0.27, 48.54], [4.12, 2.88, 46.66], [2.64, 0.27, 46.66], [1.15, 2.88, 46.66], [5.6, 0.27, 46.66], [5.6, 3.76, 46.01], [4.12, 1.15, 46.01], [2.64, 3.76, 46.01], [1.15, 1.15, 46.01], [5.6, 3.76, 44.13], [4.12, 1.14, 44.13], [2.63, 3.76, 44.13], [1.15, 1.14, 44.13], [4.12, 2.88, 43.48], [2.63, 0.26, 43.48], [1.15, 2.88, 43.48], [5.6, 0.26, 43.48], [4.12, 2.88, 41.6], [2.63, 0.26, 41.6], [1.15, 2.88, 41.6], [5.6, 0.26, 41.6], [1.15, 9.84, 40.95], [2.63, 2.0, 40.95], [4.12, 9.84, 40.95], [5.6, 2.0, 40.95], [1.15, 9.84, 39.07], [2.64, 1.99, 39.07], [4.12, 9.84, 39.07], [5.61, 1.99, 39.07], [5.61, 3.73, 38.42], [4.12, 1.11, 38.42], [2.64, 3.73, 38.42], [1.15, 1.11, 38.42], [5.61, 3.72, 36.52], [4.11, 1.14, 36.54], [2.65, 3.72, 36.54], [1.16, 1.13, 36.52], [1.14, 9.84, 35.91], [2.64, 2.01, 35.87], [4.1, 9.84, 35.98], [5.6, 1.97, 35.89], [1.18, 9.91, 34.02], [2.64, 2.02, 33.87], [4.02, 9.9, 34.14], [5.58, 1.95, 33.95], [4.17, 2.88, 33.32], [2.63, 0.29, 33.39], [1.11, 2.88, 33.44], [5.54, 0.17, 33.38], [5.14, 9.28, 32.1], [4.08, 4.63, 53.91], [1.2, 4.63, 53.91], [2.64, 7.18, 53.92], [2.64, 8.96, 53.64], [1.13, 6.35, 53.61], [5.61, 8.93, 53.62], [4.15, 6.36, 53.62], [2.64, 8.96, 51.64], [1.13, 6.36, 51.74], [5.61, 8.93, 51.75], [4.15, 6.36, 51.74], [4.11, 4.61, 51.08], [5.61, 7.23, 51.06], [1.16, 4.61, 51.08], [2.64, 7.21, 51.08], [4.12, 4.62, 49.19], [5.61, 7.23, 49.19], [1.15, 4.62, 49.19], [2.64, 7.23, 49.19], [1.15, 8.11, 48.54], [5.61, 5.5, 48.54], [4.12, 8.11, 48.54], [2.64, 5.5, 48.54], [1.15, 8.11, 46.66], [5.6, 5.5, 46.66], [4.12, 8.11, 46.66], [2.64, 5.5, 46.66], [2.64, 8.99, 46.01], [1.15, 6.38, 46.01], [5.6, 8.99, 46.01], [4.12, 6.38, 46.01], [2.63, 8.99, 44.13], [1.15, 6.37, 44.13], [5.6, 8.99, 44.13], [4.12, 6.37, 44.13], [1.15, 8.11, 43.48], [5.6, 5.49, 43.48], [4.12, 8.11, 43.48], [2.63, 5.49, 43.48], [1.15, 8.1, 41.6], [5.6, 5.49, 41.6], [4.12, 8.1, 41.6], [2.63, 5.49, 41.6], [4.12, 4.61, 40.95], [5.6, 7.22, 40.95], [1.15, 4.61, 40.95], [2.63, 7.22, 40.95], [4.12, 4.61, 39.07], [5.61, 7.22, 39.07], [1.15, 4.61, 39.07], [2.64, 7.22, 39.07], [2.64, 8.96, 38.42], [1.15, 6.34, 38.42], [5.61, 8.96, 38.42], [4.12, 6.34, 38.42], [2.62, 8.94, 36.54], [1.16, 6.35, 36.52], [5.6, 8.96, 36.54], [4.11, 6.34, 36.51], [4.12, 4.61, 35.9], [5.6, 7.23, 35.91], [1.18, 4.61, 35.93], [2.63, 7.24, 35.79], [4.17, 4.59, 33.98], [5.6, 7.19, 34.0], [1.18, 4.62, 34.05], [2.68, 7.26, 33.79], [1.11, 8.16, 33.34], [5.65, 5.47, 33.47], [4.19, 8.21, 33.36], [2.68, 5.47, 33.3], [2.76, 5.24, 31.44]], "relaxed_positions_A": [[2.87, 5.61, 6.56], [4.18, 4.19, 7.27], [3.03, 1.82, 7.6], [3.54, 7.27, 7.57], [1.29, 9.56, 7.8], [4.26, 10.22, 7.8], [5.91, 7.58, 8.05], [0.68, 2.35, 7.79], [1.33, 5.38, 7.95], [2.96, 9.07, 8.83], [5.84, 3.9, 8.82], [4.31, 2.64, 9.57], [5.21, 5.64, 9.76], [5.9, 0.49, 9.55], [1.85, 7.75, 10.07], [4.66, 8.67, 10.08], [2.43, 0.22, 10.18], [2.8, 5.45, 10.33], [1.18, 3.47, 10.46], [3.0, 2.06, 11.32], [5.91, 7.31, 11.38], [4.83, 0.92, 12.09], [3.05, 9.22, 12.31], [3.58, 4.03, 12.41], [1.25, 5.85, 12.59], [4.08, 6.94, 12.66], [0.08, 3.62, 12.81], [0.62, 8.96, 12.82], [1.72, 1.33, 13.1], [2.97, 5.52, 13.8], [0.0, 0.29, 13.8], [4.22, 9.71, 14.49], [5.32, 2.08, 14.77], [5.86, 7.41, 14.78], [1.86, 4.09, 14.93], [4.69, 5.19, 15.0], [2.35, 7.01, 15.18], [2.89, 1.82, 15.28], [1.11, 10.12, 15.51], [2.97, 8.96, 16.28], [0.0, 3.73, 16.28], [4.83, 7.8, 17.05], [3.05, 5.63, 17.27], [3.58, 0.45, 17.37], [1.25, 2.27, 17.55], [4.08, 3.36, 17.62], [0.08, 0.04, 17.77], [0.62, 5.38, 17.78], [1.72, 8.2, 18.07], [2.97, 1.94, 18.76], [0.0, 7.16, 18.76], [4.22, 6.13, 19.45], [5.32, 8.95, 19.73], [5.86, 3.83, 19.74], [1.86, 0.51, 19.9], [4.69, 1.61, 19.96], [2.35, 3.42, 20.15], [2.89, 8.7, 20.25], [1.11, 6.53, 20.47], [2.97, 5.37, 21.24], [0.0, 0.15, 21.24], [4.83, 4.21, 22.01], [3.05, 2.05, 22.23], [3.58, 7.32, 22.33], [1.25, 9.14, 22.52], [4.08, 10.24, 22.58], [0.08, 6.92, 22.74], [0.62, 1.8, 22.75], [1.72, 4.62, 23.03], [2.97, 8.81, 23.72], [0.0, 3.58, 23.72], [4.22, 2.54, 24.41], [5.32, 5.37, 24.7], [5.86, 0.25, 24.71], [1.86, 7.39, 24.86], [4.69, 8.48, 24.93], [2.35, 10.3, 25.11], [2.89, 5.11, 25.21], [1.11, 2.95, 25.43], [3.02, 1.84, 26.23], [-0.0, 7.05, 26.26], [5.07, 0.78, 27.04], [3.04, 9.04, 27.19], [3.66, 3.74, 27.08], [1.04, 5.52, 27.58], [4.05, 6.87, 27.7], [5.93, 3.28, 27.6], [0.69, 8.64, 27.89], [2.16, 0.9, 28.32], [2.92, 5.26, 28.6], [0.22, 0.12, 28.77], [4.57, 9.47, 30.54], [5.36, 2.41, 29.91], [5.78, 7.15, 29.82], [2.17, 3.78, 30.84], [4.32, 5.33, 30.8], [1.96, 6.34, 30.52], [3.18, 1.4, 30.72], [0.65, 8.41, 31.89], [5.78, 3.65, 31.58], [1.09, 9.85, 53.88], [4.15, 9.85, 53.88], [5.59, 1.93, 53.89], [5.59, 3.71, 53.6], [4.07, 1.11, 53.58], [2.62, 3.68, 53.58], [1.16, 1.11, 53.58], [5.59, 3.71, 51.61], [4.08, 1.11, 51.71], [2.62, 3.69, 51.71], [1.16, 1.11, 51.71], [1.13, 9.83, 51.05], [2.62, 1.98, 51.03], [4.11, 9.83, 51.05], [5.59, 1.97, 51.05], [1.13, 9.83, 49.15], [2.62, 1.99, 49.15], [4.1, 9.83, 49.15], [5.59, 1.99, 49.15], [4.1, 2.87, 48.51], [2.62, 0.25, 48.51], [1.13, 2.87, 48.51], [5.59, 0.25, 48.51], [4.1, 2.87, 46.63], [2.62, 0.25, 46.63], [1.13, 2.87, 46.63], [5.58, 0.25, 46.63], [5.58, 3.75, 45.98], [4.1, 1.13, 45.98], [2.62, 3.75, 45.98], [1.13, 1.13, 45.98], [5.58, 3.74, 44.1], [4.1, 1.13, 44.1], [2.61, 3.74, 44.1], [1.13, 1.13, 44.1], [4.1, 2.86, 43.44], [2.61, 0.25, 43.44], [1.13, 2.86, 43.44], [5.58, 0.25, 43.44], [4.1, 2.86, 41.57], [2.61, 0.24, 41.57], [1.13, 2.86, 41.57], [5.58, 0.24, 41.57], [1.13, 9.82, 40.92], [2.61, 1.98, 40.92], [4.1, 9.82, 40.92], [5.58, 1.98, 40.92], [1.13, 9.82, 39.04], [2.62, 1.98, 39.04], [4.1, 9.82, 39.04], [5.58, 1.98, 39.04], [5.58, 3.71, 38.39], [4.1, 1.1, 38.39], [2.62, 3.71, 38.39], [1.13, 1.1, 38.39], [5.59, 3.7, 36.49], [4.09, 1.11, 36.52], [2.63, 3.7, 36.51], [1.14, 1.1, 36.5], [1.12, 9.83, 35.86], [2.62, 1.99, 35.84], [4.09, 9.82, 35.92], [5.58, 1.95, 35.86], [1.17, 9.89, 33.97], [2.64, 1.96, 33.89], [4.0, 9.88, 34.08], [5.56, 1.9, 33.96], [4.15, 2.86, 33.31], [2.61, 0.26, 33.32], [1.1, 2.85, 33.47], [5.53, 0.16, 33.3], [5.12, 9.26, 32.04], [4.06, 4.62, 53.88], [1.18, 4.62, 53.88], [2.62, 7.16, 53.89], [2.62, 8.94, 53.6], [1.11, 6.34, 53.58], [5.59, 8.91, 53.58], [4.13, 6.34, 53.58], [2.62, 8.94, 51.61], [1.11, 6.34, 51.71], [5.59, 8.91, 51.71], [4.13, 6.34, 51.71], [4.09, 4.6, 51.05], [5.59, 7.21, 51.03], [1.14, 4.6, 51.05], [2.62, 7.2, 51.05], [4.1, 4.6, 49.15], [5.59, 7.22, 49.15], [1.13, 4.6, 49.15], [2.62, 7.22, 49.15], [1.13, 8.1, 48.51], [5.59, 5.48, 48.51], [4.1, 8.1, 48.51], [2.62, 5.48, 48.51], [1.13, 8.1, 46.63], [5.58, 5.48, 46.63], [4.1, 8.1, 46.63], [2.62, 5.48, 46.63], [2.62, 8.98, 45.98], [1.13, 6.36, 45.98], [5.58, 8.98, 45.98], [4.1, 6.36, 45.98], [2.61, 8.97, 44.1], [1.13, 6.36, 44.1], [5.58, 8.97, 44.1], [4.1, 6.36, 44.1], [1.13, 8.09, 43.44], [5.58, 5.48, 43.44], [4.1, 8.09, 43.44], [2.61, 5.48, 43.44], [1.13, 8.09, 41.57], [5.58, 5.47, 41.57], [4.1, 8.09, 41.57], [2.61, 5.47, 41.57], [4.1, 4.59, 40.92], [5.58, 7.21, 40.92], [1.13, 4.59, 40.92], [2.61, 7.21, 40.92], [4.1, 4.59, 39.04], [5.58, 7.21, 39.04], [1.13, 4.59, 39.04], [2.62, 7.21, 39.04], [2.62, 8.94, 38.39], [1.13, 6.33, 38.39], [5.58, 8.94, 38.39], [4.1, 6.33, 38.39], [2.6, 8.93, 36.5], [1.14, 6.35, 36.48], [5.58, 8.95, 36.51], [4.09, 6.34, 36.48], [4.1, 4.59, 35.87], [5.58, 7.21, 35.87], [1.15, 4.6, 35.9], [2.61, 7.22, 35.75], [4.12, 4.57, 33.98], [5.58, 7.21, 33.98], [1.19, 4.6, 34.02], [2.66, 7.25, 33.76], [1.1, 8.14, 33.3], [5.63, 5.45, 33.47], [4.17, 8.18, 33.29], [2.66, 5.45, 33.25], [2.76, 5.23, 31.41]], "largest_force_eV_per_A": 0.054}, "notes_on_the_results": {"warnings": ["SrBiO₃'s bare levels, and so the dipole, are those of its partly filled plane, and may be far from a real surface's. So may the line-up, where the crystals hardly bond.", "The slab of SiC carries a field, by which its levels are put 0.95 eV higher at the interface than in its middle. The values are less sure for that.", "Alone, the slab of SiC has states deep in its gap, as a face that isn't fully reconstructed does. Its bare levels, the dipole and the work may therefore be far from a real surface's, and so may the line-up where the crystals hardly bond.", "The joined cell has rearranged, moving an atom of O in SrBiO₃ by 2.1 Å and an atom of Si in SiC by 1.6 Å, and another search could end elsewhere.", "The crystals have begun to react or mix, and the values include that. These atoms have lost at least half of their shortest bonds to their own crystal, and are bonded to the other: 1 O of SrBiO₃ (from Bi to Si) and 1 O of SrBiO₃ (from Bi to C).", "Alone, the slab of SiC has rearranged, moving an atom of Si by 2.0 Å. Its bare levels are that slab's, and the work is measured against it."]}, "run_times": ["structure search with the learned potential PET-MAD and D3 (244 atoms): 1,191 s on 16 vCPUs (AMD EPYC).", "r²SCAN+rVV10 potentials and edges of a bulk crystal in our DFT code, 2 runs (12 to 20 atoms): 9 to 10 s each on 16 vCPUs (AMD EPYC).", "HSE06 band edges of a bulk crystal in our DFT code (20 atoms): 9 s on 60 vCPUs (AMD EPYC).", "HSE06 band edges of a bulk crystal in our DFT code (12 atoms): 13 s on 16 vCPUs (Intel Xeon).", "r²SCAN+rVV10 relaxation of a slab in our DFT code, 5 runs (100 to 244 atoms): 190 to 1,598 s each on 16 vCPUs (AMD EPYC, Intel Xeon).", "r²SCAN+rVV10 single point of a slab in our DFT code, 5 runs (100 to 244 atoms): 96 to 508 s each on 16 vCPUs (Intel Xeon)."]}